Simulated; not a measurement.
{"formula": "PbPa2O6", "space_group": "P-3m1", "property": "orbital make-up of the electronic states", "method": {"name": "r²SCAN, with Löwdin's projections of the states", "program": "our DFT code", "known_error": "In our tests on 61 crystals, our DFT code and VASP agreed within 0.05 eV on a centre and 1 point on a share nine times in ten, but another choice of orbitals often changes a share by 10 to 60% of itself, and typically moves a centre by 0.1 eV, or by 0.3 for an early metal's d and 0.7 for a metal's p."}, "notes": ["Our DFT code projects the states on free atoms' orbitals, made orthogonal by Löwdin's method, and our own script averages over energy, so counts and shares are approximate.", "A shell's centre is the mean energy of the middle 80% of its filled states, over all its element's atoms, and its marks are the means around their 10% and 90% points. Its count includes its share of the bonds, so a formally empty shell has one too.", "What a shell has below the lowest energy that is counted, as in the 2s bands of N, O and F, is left out, so its count can be short.", "Energies are from the valence-band top, and states are counted down to −12 eV, or −17 for Pb 6s. A shell may have gaps between its marks, so its centre is a mean and needn't be a level. Weight in a distant band can pull a mark far out, and the centre too.", "In reality the 5f states of Pa are much changed by spin–orbit coupling and by correlation, which are left out, so their figures are only a rough guide.", "The shares of the highest filled and the lowest empty state are means over any states that are degenerate with them. Those within 0.3 eV can differ, since a flatter band nearby can outweigh that state.", "The rest of the states lies in shells that aren't named, such as most elements' outer s, or in no orbital, as between the atoms. Most metals' empty p shells aren't projected on, so their neighbours' counts and shares take in part of that weight.", "The d shell of Pa is wide enough to take in part of the neighbours' states, so its weight in the filled states can be too high.", "These states are calculated without spin–orbit coupling, which would split Pb 6p.", "The remaining notes are on the crystal's structure and ground state.", "Few compounds of Pa have been made, so a missing competing phase is likelier than usual.", "Where empty 5f levels set the gap, that in r²SCAN can be far narrower than a hybrid functional's, and we haven't tested it against measurement.", "With spin–orbit coupling a gap in r²SCAN is usually too narrow, so it needn't be nearer the real one than the gap without."], "structure": {"cell": {"a": 3.921, "c": 9.657}, "sites": [["Pb", "1a", 0, 0, 0], ["Pa", "2d", "1/3", "2/3", 0.3384], ["O", "2c", 0, 0, 0.2936], ["O", "2d", "1/3", "2/3", 0.127], ["O", "2d", "1/3", "2/3", 0.5751]], "relaxed_in": "r²SCAN", "starting_structure": "a guess, made by putting other elements into another crystal's structure, and relaxing or resizing it with learned potentials"}, "values": {"filled_shells": {"Pb 6s": {"electrons_per_atom": 1.9, "centre_eV": -5.09, "lower_mark_eV": -7.0, "upper_mark_eV": -0.3}, "Pb 6p": {"electrons_per_atom": 0.8, "centre_eV": -3.32, "lower_mark_eV": -4.7, "upper_mark_eV": -1.9}, "Pa 6d": {"electrons_per_atom": 1.5, "centre_eV": -3.93, "lower_mark_eV": -5.2, "upper_mark_eV": -2.0}, "Pa 5f": {"electrons_per_atom": 1.5, "centre_eV": -2.34, "lower_mark_eV": -4.1, "upper_mark_eV": -1.1}, "O 2p": {"electrons_per_atom": 4.6, "centre_eV": -2.7, "lower_mark_eV": -4.7, "upper_mark_eV": -1.1}}, "shares_within_0.3_eV_of_the_valence_band_top_percent": {"O 2p": 65, "Pb 6s": 24, "Pa 5f": 7, "Pa 6d": 2, "the rest": 2}, "shares_within_0.3_eV_of_the_conduction_band_bottom_percent": {"Pa 5f": 94, "O 2p": 3, "Pa 6d": 2, "the rest": 1}, "shares_of_the_highest_filled_state_percent": {"O 2p": 69, "Pb 6s": 24, "Pa 5f": 4, "Pa 6d": 2, "the rest": 1}, "shares_of_the_lowest_empty_state_percent": {"Pa 5f": 94, "Pa 6d": 4, "O 2p": 1, "the rest": 1}}, "ground_state": {"method": "r²SCAN", "program": "our DFT code", "energy_above_hull_meV_per_atom": 0, "magnetic_order": "none"}, "run_times": {"this_property": ["Our DFT code, r²SCAN single point with density of states (9 atoms, 192 k-points, 1,536-point k-mesh for the density of states): 8 s on 16 vCPUs (AMD EPYC)."]}}